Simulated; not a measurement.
{"series": "Paramagnetic pairs with Sc on a site of Zr in monoclinic ZrO₂, at the charge +1", "what_changes": "its partner (a small v is a vacancy)", "about": "These values are gathered from the members' own records, and the series may have further members that aren't given here. A pair of members is compared in the methods that have both. The methods disagree on it if two put it in opposite orders, each by more than any stated margin, and it's otherwise too close to tell if one is within that margin. Signs are counted likewise. A percentage is null where the mean size is within the margin. Agreement between methods doesn't show that they're right.", "quantities": [{"quantity": "the principal hyperfine coupling of ¹⁷O, for the shell and along the axis where it's largest in HSE06, in MHz", "methods_and_checks": ["These are calculated by DFT in VASP, in HSE06, a dielectric-dependent PBE0, r²SCAN and PBEsol, all at HSE06's static structure, with no spin–orbit coupling. Even in the hybrids, a small isotropic part can be off by tens of per cent or more for that reason, as each record's tests on radicals show. Each cell has one k-point. For the same spin density a coupling goes as 1/S. Against measured couplings, HSE06's median error in size was 7% for nuclei other than transition-metal guests' own, which passed our check, and 39% for those, which missed it: d³ and d⁵ ions were too small, and the d⁷ and d⁸ ions of Co, Ni and Cu too large."], "members": [{"member": "C_O, S = 1", "note": "on site 2 of O's 2 kinds (3 Zr at a mean 2.09 Å in the crystal); a small coupling of Zr is rough", "HSE06": -32.5, "DD-PBE0": -31.1, "r²SCAN": -42.1, "PBEsol": -23.1}, {"member": "Cl_O, S = 1/2", "note": "on site 2 of O's 2 kinds (3 Zr at a mean 2.09 Å in the crystal); a small coupling of Zr is rough; never the lowest charge", "HSE06": -291.0, "DD-PBE0": -282.0, "r²SCAN": -320.0, "PBEsol": -210.0}, {"member": "F_O, S = 1/2", "note": "on site 2 of O's 2 kinds (3 Zr at a mean 2.09 Å in the crystal); a small coupling of Zr is rough", "HSE06": -290.0, "DD-PBE0": -279.0, "r²SCAN": -294.0, "PBEsol": -163.0}, {"member": "H_i, S = 1/2", "note": "a small coupling of Zr is rough; perhaps not the lowest state", "HSE06": -287.0, "DD-PBE0": -275.0, "r²SCAN": -292.0, "PBEsol": -170.0}, {"member": "N_O, S = 1/2", "note": "on site 2 of O's 2 kinds (3 Zr at a mean 2.09 Å in the crystal); a small coupling of Zr is rough", "HSE06": -55.9, "DD-PBE0": -55.3, "r²SCAN": -66.2, "PBEsol": -51.6}, {"member": "Nb_Zr, S = 1/2", "note": "a small coupling of Zr is rough; perhaps not the lowest state", "HSE06": -290.0, "DD-PBE0": -279.0, "r²SCAN": -299.0, "PBEsol": -175.0}, {"member": "Ta_Zr, S = 1/2", "note": "a small coupling of Zr is rough", "HSE06": -290.0, "DD-PBE0": -279.0, "r²SCAN": -296.0, "PBEsol": -168.0}], "agreement": {"margin": 1.0, "all methods": {"on_each_member's_sign": {"agree": 7, "disagree": 0}, "on_each_pair's_order": {"agree": 13, "disagree": 2, "too_close_to_tell": 6}}, "DD-PBE0 against HSE06": {"on_each_member's_sign": {"agree": 7, "disagree": 0}, "on_each_pair's_order": {"agree": 15, "disagree": 0, "too_close_to_tell": 6}, "mean_difference": 8.0, "mean_absolute_difference_as_percent_of_the_mean_size": 3.6, "mean_absolute_difference_in_changes_between_members_as_percent_of_their_mean_size": 4.4}, "r²SCAN against HSE06": {"on_each_member's_sign": {"agree": 7, "disagree": 0}, "on_each_pair's_order": {"agree": 15, "disagree": 0, "too_close_to_tell": 6}, "mean_difference": -10.4, "mean_absolute_difference_as_percent_of_the_mean_size": 4.7, "mean_absolute_difference_in_changes_between_members_as_percent_of_their_mean_size": 7.2}, "PBEsol against HSE06": {"on_each_member's_sign": {"agree": 7, "disagree": 0}, "on_each_pair's_order": {"agree": 13, "disagree": 2, "too_close_to_tell": 6}, "mean_difference": 82.2, "mean_absolute_difference_as_percent_of_the_mean_size": 37.5, "mean_absolute_difference_in_changes_between_members_as_percent_of_their_mean_size": 50.5}}}, {"quantity": "the principal hyperfine coupling of ⁹¹Zr, for the shell and along the axis where it's largest in HSE06, in MHz", "methods_and_checks": ["These are calculated by DFT in VASP, in HSE06, a dielectric-dependent PBE0, r²SCAN and PBEsol, all at HSE06's static structure, with no spin–orbit coupling. Even in the hybrids, a small isotropic part can be off by tens of per cent or more for that reason, as each record's tests on radicals show. Each cell has one k-point. For the same spin density a coupling goes as 1/S. Against measured couplings, HSE06's median error in size was 7% for nuclei other than transition-metal guests' own, which passed our check, and 39% for those, which missed it: d³ and d⁵ ions were too small, and the d⁷ and d⁸ ions of Co, Ni and Cu too large."], "members": [{"member": "C_O, S = 1", "note": "on site 2 of O's 2 kinds (3 Zr at a mean 2.09 Å in the crystal); a small coupling of Zr is rough", "HSE06": -47.9, "DD-PBE0": -47.4, "r²SCAN": -42.5, "PBEsol": -46.0}, {"member": "Cl_O, S = 1/2", "note": "on site 2 of O's 2 kinds (3 Zr at a mean 2.09 Å in the crystal); a small coupling of Zr is rough; never the lowest charge", "HSE06": -16.7, "DD-PBE0": -16.4, "r²SCAN": -16.6, "PBEsol": -14.2}, {"member": "F_O, S = 1/2", "note": "on site 2 of O's 2 kinds (3 Zr at a mean 2.09 Å in the crystal); a small coupling of Zr is rough", "HSE06": 11.7, "DD-PBE0": 11.0, "r²SCAN": 10.5, "PBEsol": 7.82}, {"member": "H_i, S = 1/2", "note": "a small coupling of Zr is rough; perhaps not the lowest state", "HSE06": 12.5, "DD-PBE0": 11.5, "r²SCAN": 11.2, "PBEsol": 7.93}, {"member": "N_O, S = 1/2", "note": "on site 2 of O's 2 kinds (3 Zr at a mean 2.09 Å in the crystal); a small coupling of Zr is rough", "HSE06": -23.9, "DD-PBE0": -24.3, "r²SCAN": -23.5, "PBEsol": -27.5}, {"member": "Nb_Zr, S = 1/2", "note": "a small coupling of Zr is rough; perhaps not the lowest state", "HSE06": 11.6, "DD-PBE0": 10.6, "r²SCAN": 10.3, "PBEsol": 7.48}, {"member": "Ta_Zr, S = 1/2", "note": "a small coupling of Zr is rough", "HSE06": 11.4, "DD-PBE0": 10.9, "r²SCAN": 10.1, "PBEsol": 7.46}], "agreement": {"margin": 1.0, "all methods": {"on_each_member's_sign": {"agree": 7, "disagree": 0}, "on_each_pair's_order": {"agree": 15, "disagree": 0, "too_close_to_tell": 6}}, "DD-PBE0 against HSE06": {"on_each_member's_sign": {"agree": 7, "disagree": 0}, "on_each_pair's_order": {"agree": 15, "disagree": 0, "too_close_to_tell": 6}, "mean_difference": -0.4, "mean_absolute_difference_as_percent_of_the_mean_size": 3.2, "mean_absolute_difference_in_changes_between_members_as_percent_of_their_mean_size": 2.6}, "r²SCAN against HSE06": {"on_each_member's_sign": {"agree": 7, "disagree": 0}, "on_each_pair's_order": {"agree": 16, "disagree": 0, "too_close_to_tell": 5}, "mean_difference": 0.114, "mean_absolute_difference_as_percent_of_the_mean_size": 8.1, "mean_absolute_difference_in_changes_between_members_as_percent_of_their_mean_size": 8.9}, "PBEsol against HSE06": {"on_each_member's_sign": {"agree": 7, "disagree": 0}, "on_each_pair's_order": {"agree": 15, "disagree": 0, "too_close_to_tell": 6}, "mean_difference": -2.24, "mean_absolute_difference_as_percent_of_the_mean_size": 18.1, "mean_absolute_difference_in_changes_between_members_as_percent_of_their_mean_size": 12.0}}}]}